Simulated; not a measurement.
{"property": "cleavage", "host": "LiTaO3", "host_structure": "LiNbO3-type", "plane": "(1 1 -2 0)", "series": ["The cleavage of LiNbO3-type LiTaO3", "The cleavage of LiNbO3-type crystals on (1 1 -2 0)"], "definition": "The work of separation is the energy to part the crystal at a cut, per unit area, and so is the sum of the two new faces' energies. The rigid one moves the two sides apart with no atom relaxed, and the traction is its slope with the opening. The rigid values are those of the cut that is given, which of those that were tried is the weakest rigidly, without spin. The relaxed ones are those of the slab's own cut, which relaxes lower, and to which any reconstruction, or start that names no cut, belongs. The lowest work also counts any wider cell that was searched. Griffith's toughness is the stress intensity at which a sharp mode-I crack on this plane releases the lowest work, by anisotropic elasticity in plane strain. It is given as a range over the directions of the crack's front. It leaves out lattice trapping and plastic flow, so a ductile metal's real toughness is far higher. The z axis is the plane's normal, so a slab's upper face is (1 1 -2 0).", "method": "r²SCAN in VASP 6.6.1 (a patched build), on 60 atoms that are 15.4 Å thick, in a cell of 5.47 × 7.50 Å at 85°, with about 12.5 Å of vacuum once they're apart. The learned potential PET-MAD ranked 21 cuts of the plane's own cell, and searched the lowest for other forms, in 158 relaxations from shakes and bursts of heat. No wider cell was searched. r²SCAN then relaxed the starts that are listed, and every value and structure here is DFT's. No atom was added or removed, and a reconstruction of a longer period would be missed. Forms in which N or O pairs as in a molecule were left out, where there was any other. Proposed forms in which a layer peels off were left out, since in a metastable crystal they begin another phase. So were clean faces on which the search's heat or hard shakes had put an atom on another element's site, or sunk one metal below another, which takes diffusion. The slab's middle, with 16 of its atoms, was held as in the crystal. The rest was relaxed on 6 k-points, and the energy is on 11 k-points, with Gaussian smearing of 0.07 eV and, where its faces differ, a dipole correction. A relaxation had that only if the slab has a gap and its two vacuum levels differ by over 1 eV. The closed cell has the same points in the plane, and its cut was opened by lengthening its third vector. All values are from plane waves to 600 eV and the PAW datasets Li_sv_GW, Ta_sv_GW and O_GW_new. Stresses were corrected for the basis's Pulay stress. Moments, parallel on each face, were tried on the atoms that lose bonds, in the rigid cut and in any low slab with a gap under 0.6 eV. A magnetic state is given if it's over 4 meV lower, so where moments are just setting in, a traction can be too high by a few per cent of the peak. PBEsol and r²SCAN+rVV10 repeated the key energies, and the traction at r²SCAN's peak, as single points on its structures, strained to their own lattices, but for r²SCAN+rVV10, which is on r²SCAN's. HSE06 repeated the relaxed work on the unstrained structures and 6 k-points, with r²SCAN's change to the finer mesh added. The other functionals had the starting moments of r²SCAN's magnetic states, and tried no others. Bader's charges are from critic2. Neighbours are listed out to 2.34 Å, or to 1.22 times the nearest one's distance if that is more, and gaps are those on the k-mesh. There is no spin–orbit coupling, zero-point motion or temperature.", "known_errors": "On the cases calculated so far, the main method missed its check against published measurements, most of them taken from abstracts or at second hand: Griffith's toughness was off by 31% (0.18 MPa√m) at the median of 37 measured planes of brittle crystals, and too low in 25, and the order was right in 92% of the pairs whose measurements differ by over 30%. The plane of lowest toughness was one that is seen to cleave most readily in 36 of 47 crystals. In a sample of planes, a finer k-mesh or a thicker slab moved the work by under 1%, but by 3% where a face reconstructs deeply. Single points in a second code, our DFT code, on the same structures gave most works within 2%, and all within about 4%. With dispersion a slab still attracts its images: twice the vacuum raised such functionals' works by up to 0.013 J/m², which is 3% of a layered crystal's. A harder search of the wider cells was then added wherever a wider form competes, except in metallic elements, but such a plane may have a still lower one. The traction is that of the cut of the lowest rigid work, and on the learned potential another cut's peak is over 10% lower in 4% of planes.", "doubts": ["Some of these results are doubtful; see the notes after them."], "rigid_work_of_separation_J_per_m2": {"r2SCAN": 5.1, "PBEsol": 4.77, "r2SCAN+rVV10": 5.51}, "relaxed_work_of_separation_J_per_m2": {"r2SCAN": 2.87, "PBEsol": 2.58, "r2SCAN+rVV10": 3.3, "HSE06": 2.57}, "agreement_on_the_lowest_work": "The methods span 0.73 J/m², or 26% of their mean size.", "peak_traction_GPa": {"r2SCAN": 34.2, "PBEsol": 32.5, "r2SCAN+rVV10": 35.5}, "agreement_on_the_traction": "The methods span 3 GPa, or 9% of their mean size.", "opening_at_the_peak_r2SCAN_ang": 0.6, "Griffith_toughness_r2SCAN_MPa_sqrt_m": [0.81, 0.83], "stiffness_along_the_normal_r2SCAN_GPa": 249, "cut": {"bonds_broken_in_the_cell": "4 Li–O of 2.03 Å, 4 Ta–O of 2.07 Å, 4 Li–O of 2.28 Å", "outermost_atoms": "1 O on both faces", "shape": "the sides interlock by 0.72 Å", "bonds_broken_per_nm2": 29.3, "rigid_work_per_broken_bond_r2SCAN_eV": 1.09}, "perfect_crystal_r2SCAN": {"space_group": "R3c (161)", "conventional_cell_to_which_the_indices_refer": {"a_ang": 5.136, "c_ang": 13.798, "gamma": 120.0}, "gap_eV": 4.34, "atoms": [{"element": "O", "neighbours_ang": "1 Ta at 1.915, 1 Li at 2.034, 1 Ta at 2.068, 1 Li at 2.276", "bader_charge_e": -1.3}, {"element": "Li", "neighbours_ang": "3 O at 2.034, 3 O at 2.276", "bader_charge_e": 0.9}, {"element": "Ta", "neighbours_ang": "3 O at 1.915, 3 O at 2.068", "bader_charge_e": 2.98}]}, "rigid_opening_r2SCAN": {"columns": ["opening_ang", "energy_J_per_m2", "traction_GPa", "gap_eV"], "rows": ["0 | 0.0 | -0.01 | 4.33", "0.15 | 0.135 | 17.1 | 4.14", "0.3 | 0.476 | 27.1 | 3.67", "0.45 | 0.932 | 32.9 | 3.24", "0.6 | 1.439 | 34.2 | 2.9", "0.8 | 2.114 | 32.7 | 2.6", "1.05 | 2.869 | 27.4 | 2.42", "1.4 | 3.688 | 19.4 | 2.38", "1.9 | 4.41 | 10.2 | 2.38", "2.6 | 4.855 | 3.55 | 2.23", "3.6 | 5.047 | 0.87 | 2.15", "apart | 5.103 | – | 2.14"]}, "starts_on_the_coarser_mesh_r2SCAN": [{"start": "the rigid cut", "cut": {"bonds_broken_in_the_cell": "2 Ta–O of 1.92 Å, 2 Li–O of 2.03 Å, 4 Ta–O of 2.07 Å, 4 Li–O of 2.28 Å", "outermost_atoms": "1 O on both faces", "shape": "the sides interlock by 1.00 Å"}, "work_J_per_m2": 3.03, "ended": "with atoms on other sites"}, {"start": "the rigid cut", "work_J_per_m2": 2.87, "ended": "as the one given"}, {"start": "the rigid cut", "cut": {"bonds_broken_in_the_cell": "4 Li–O of 2.03 Å, 4 Ta–O of 2.07 Å, 4 Li–O of 2.28 Å", "outermost_atoms": "1 O on both faces", "shape": "the sides interlock by 0.72 Å"}, "work_J_per_m2": 3.04}, {"start": "another start's end, with its atoms renumbered", "cut": {"bonds_broken_in_the_cell": "4 Li–O of 2.03 Å, 4 Ta–O of 2.07 Å, 4 Li–O of 2.28 Å", "outermost_atoms": "1 O on both faces", "shape": "the sides interlock by 0.72 Å"}, "work_J_per_m2": 3.03}, {"start": "the potential's lowest", "cut": {"bonds_broken_in_the_cell": "4 Li–O of 2.03 Å, 4 Ta–O of 2.07 Å, 4 Li–O of 2.28 Å", "outermost_atoms": "1 O on both faces", "shape": "the sides interlock by 0.72 Å"}, "work_J_per_m2": 2.94}, {"start": "a shake of the best", "work_J_per_m2": 2.87}], "relaxed_slab_r2SCAN": {"its_own_cut": {"bonds_broken_in_the_cell": "4 Ta–O of 1.92 Å, 2 Li–O of 2.03 Å, 2 Ta–O of 2.07 Å, 4 Li–O of 2.28 Å", "outermost_atoms": "1 Li + 1 Ta on both faces", "shape": "it shares one atomic plane's atoms between the sides"}, "slab_gap_eV": 3.9, "ionisation_energy_of_the_highest_filled_level_which_may_be_a_surface_state_eV": 7.47, "outermost_atoms_of_either_face": [{"element": "O", "depth_ang": 0.0, "moved_outwards_ang": 1.61, "moved_sideways_ang": 3.5, "neighbours_ang": "1 Ta at 1.768, 1 Li at 2.033", "bader_charge_e": -1.11}, {"element": "Li", "depth_ang": 0.7, "moved_outwards_ang": 0.27, "moved_sideways_ang": 0.85, "neighbours_ang": "1 O at 2.033, 1 O at 2.043, 1 O at 2.190", "bader_charge_e": 0.92}, {"element": "Ta", "depth_ang": 1.66, "moved_outwards_ang": -0.69, "moved_sideways_ang": 1.48, "neighbours_ang": "1 O at 1.768, 1 O at 1.883, 2 O at 2.015, 1 O at 2.043", "bader_charge_e": 2.78}, {"element": "O", "depth_ang": 1.83, "moved_outwards_ang": 0.06, "moved_sideways_ang": 0.16, "neighbours_ang": "1 Ta at 1.949, 1 Ta at 2.019, 1 Li at 2.190", "bader_charge_e": -1.28}, {"element": "O", "depth_ang": 2.22, "moved_outwards_ang": -0.25, "moved_sideways_ang": 0.51, "neighbours_ang": "1 Ta at 2.019, 1 Ta at 2.043, 1 Li at 2.043, 1 Li at 2.057", "bader_charge_e": -1.33}], "structure": {"cell_ang": [[5.472, 0.0, 0.0], [0.652, 7.476, 0.0], [0.0, 0.0, 27.9]], "atoms_ang": ["O -8.775 -1.404 5.282", "O -6.428 -0.451 7.108", "O -8.985 4.716 7.507", "O -11.820 4.501 7.528", "O -9.131 -0.139 7.897", "O -10.521 2.055 8.205", "Li -7.591 4.462 8.998", "Li -10.634 -1.837 5.981", "Ta -4.837 7.576 8.725", "Ta -8.174 -1.451 6.944", "O -10.334 5.827 9.470", "O -8.794 3.365 9.818", "O -11.808 8.161 9.792", "O -14.529 8.105 10.380", "O -11.585 3.586 10.267", "O -13.029 5.705 10.717", "Li -10.479 9.113 11.312", "Li -14.035 1.548 8.924", "Ta -7.153 11.231 11.457", "Ta -10.388 3.887 8.699", "O -12.630 9.441 12.028", "O -11.162 7.164 12.308", "O -14.175 11.837 12.389", "O -16.911 11.837 12.950", "O -13.898 7.164 13.031", "O -15.366 9.441 13.311", "Li -12.880 12.864 13.954", "Li -16.224 5.430 11.331", "Ta -9.592 14.984 13.954", "Ta -13.015 7.481 11.347", "O -15.040 13.179 14.596", "O -13.572 10.902 14.876", "O -16.585 15.575 14.957", "O -19.321 15.575 15.518", "O -16.308 10.902 15.599", "O -17.776 13.179 15.879", "Li -15.246 16.645 16.576", "Li -18.678 9.126 13.954", "Ta -12.036 18.695 16.561", "Ta -15.390 11.245 13.954", "O -17.523 16.920 17.191", "O -16.079 14.800 17.640", "O -19.023 19.320 17.528", "O -21.774 19.375 18.116", "O -18.760 14.580 18.089", "O -20.300 17.041 18.438", "Li -17.877 20.238 18.983", "Li -21.097 12.851 16.595", "Ta -14.229 22.578 19.208", "Ta -17.772 14.970 16.450", "O -19.835 20.745 19.702", "O -18.444 18.552 20.010", "O -21.134 23.191 20.379", "O -23.771 23.407 20.401", "O -21.214 18.240 20.799", "O -23.561 17.287 22.625", "Li -19.296 24.330 21.926", "Li -23.029 15.677 18.909", "Ta -16.836 24.716 20.963", "Ta -20.275 18.791 19.183"]}}, "notes_on_the_results": {"doubts": ["The clean slab's relaxation reaches its held middle, whose bonds changed by up to 3.6% and whose forces reach 0.9 eV/Å. So a thicker slab may give a lower work.", "Atoms over 2 Å below the clean slab's faces moved by up to 1.1 Å, which in a metastable crystal may begin another phase. Part of the gain would then be the crystal's, and grow with the slab's thickness."]}, "run_times": ["r²SCAN relaxation of the crystal, in VASP (10 atoms): 512 s on 32 vCPUs (AMD EPYC).", "a search of cuts and their faces on the learned potential PET-MAD (60 atoms): 1,048 s on 16 vCPUs (AMD EPYC).", "r²SCAN relaxation of a slab, in VASP, 5 runs (60 atoms): 6,332 to 24,111 s each on 32 vCPUs (AMD EPYC).", "r²SCAN relaxation of a slab, from a shake, in VASP (60 atoms): 4,467 s on 32 vCPUs (AMD EPYC).", "r²SCAN single point of a slab, in VASP, 6 runs (60 atoms): 608 to 9,401 s each on 32 vCPUs (AMD EPYC, Intel Xeon).", "r²SCAN single point of the closed cell, in VASP, 2 runs (60 atoms): 269 to 352 s each on 32 vCPUs (AMD EPYC).", "r²SCAN single point of a partly opened cut, in VASP, 10 runs (60 atoms): 341 to 821 s each on 32 vCPUs (AMD EPYC).", "PBEsol relaxation of the crystal, in VASP (10 atoms): 180 s on 32 vCPUs (AMD EPYC).", "PBEsol single point of the closed cell, in VASP (60 atoms): 193 s on 32 vCPUs (AMD EPYC).", "PBEsol single point of a slab, in VASP, 2 runs (60 atoms): 786 to 824 s each on 32 vCPUs (AMD EPYC).", "PBEsol single point of a partly opened cut, in VASP (60 atoms): 391 s on 32 vCPUs (AMD EPYC).", "r²SCAN+rVV10 single point of the closed cell, in VASP (60 atoms): 291 s on 32 vCPUs (AMD EPYC).", "r²SCAN+rVV10 single point of a slab, in VASP, 2 runs (60 atoms): 1,090 to 1,446 s each on 32 vCPUs (AMD EPYC).", "r²SCAN+rVV10 single point of a partly opened cut, in VASP (60 atoms): 528 s on 32 vCPUs (AMD EPYC).", "HSE06 single point of the closed cell, in VASP (60 atoms): 5,265 s on 32 vCPUs (Intel Xeon).", "HSE06 single point of a slab, in VASP (60 atoms): 7,150 s on 32 vCPUs (Intel Xeon).", "r²SCAN phonons and stiffness of the unstrained crystal, in VASP (20 atoms): 1,441 s on 32 vCPUs (AMD EPYC)."]}